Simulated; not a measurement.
{"reaction": "PtH3F3 + BH3 → PtH4F2 + BH2F", "what": "Exchange of ligands in the gas: F on Pt changes places with H on the B of BH3.", "about": "One reaction of two uncharged molecules in the gas. The first is a precursor for atomic layer or chemical vapour deposition, a fragment of one or the product of its earlier exchanges, and the other a co-reactant, etchant, by-product or radical that it may meet. Such reactions run where doses overlap, and are only analogues of those on a surface. The reaction was listed by rule, so the same pair may react faster in another way, and its molecules may never have been made. Each is taken as a monomer, though some, such as BH3 and many of Al's, dimerise. Formulas show which atoms are joined, and no multiple bonds.", "method": {"program": "PySCF 2.15.1, in Gaussian basis sets with density fitting. Elements beyond Kr have scalar-relativistic core potentials, and lighter ones no relativity.", "search": "The learned potential OrbMol-v2 searched each molecule's shapes, conformers and spins. It sought the path from random guesses with the bonds half made, and by drawing the free molecules together, and followed each saddle down on both sides. Isomers of one complex are taken to interconvert freely.", "structures": "The lowest few forms of each molecule and the lowest path's saddles were relaxed in ωB97X-D3(BJ), in def2-TZVP with def2-SVP on C and H. So were that path's intermediates, and the reactants' complex and the deepest one where the potential binds them by over 34 kJ/mol, in one whole spin. That functional also gave the harmonic vibrations (by finite differences), the dipoles, the Mayer bond orders and the Hirshfeld charges, whose free atoms are spherical, spin-restricted Hartree–Fock ones.", "energies": "Single points on those structures in def2-TZVPD, with no counterpoise correction. ωB97M-V is the main method, and each molecule has the spin that is lowest in it. Open shells are unrestricted, and so is a singlet saddle, pair's complex or molecule with a partly filled d shell, where ωB97X-D3(BJ) finds that lower. Those states were tested for stability only in that functional, from which the others start. The d⁰ molecules of Cr, Ru and Os were tested too, unless a doubt says otherwise, but are taken as open shells only where all four functionals prefer that by 8 kJ/mol or more, since exact exchange favours it. Other singlet molecules are restricted and untested. r²SCAN has no exact exchange, and usually puts barriers too low. Spin–orbit coupling is left out, but for the levels of free O, OH and halogen atoms, which are from separate first-order PBE0 runs in our DFT code.", "CCSD(T)": "On restricted Hartree–Fock orbitals with a frozen core, in def2-TZVPP, plus MP2's change on going to def2-QZVPP. It isn't extrapolated to a complete basis. Transition metals' outer s and p shells, and the d shells of Ga to Br and In to I, are correlated in these valence bases with no counterpoise correction, which overbinds their saddles and complexes (by up to 26 kJ/mol, or 39%, in a few tests in MP2).", "thermal_terms": "Ideal gases at 1 bar, of rigid rotors with unscaled harmonic vibrations, each in one conformer. The entropy of modes under about 100 cm⁻¹ is damped by Grimme's formula. All the methods share these terms."}, "known_errors": ["Against measurements on small molecules, ωB97M-V missed three of our five marks. Its reaction enthalpies are off by 7 kJ/mol on average (8%) in 27 cases with no transition metal, which passed, and by 20 (24%) in 14 with one, which missed. Its 16 rates of abstraction are off threefold on average, which passed. Its 12 other rates are off twentyfold, and their changes between like cases by 106%, which missed. The worst are its only two of transition metals: Ti(NMe2)4 with NH3 is ten million times too slow, for no known reason, and Fe(CO)4 with H2, which changes spin, 20,000 times too fast. Its 20 activation energies are off by 7 kJ/mol (42%), which missed. In that order CCSD(T), which lacks that Ti case, is off by 6%, 16%, elevenfold, eightfold and 21%. Four more cases have no calculated rate. Nearly all the rates are of silanes and germanes, and none is of Mo, W, Ru, Rh or Ir, nor of an exchange between centres, a silylation, an addition to an oxo or a transfer of O.", "In 47 random cases with a rate, most of them small, a separate search from other random starts gave one over ten times higher in 1 (2%), by 300,000 times, and over ten times lower in 2.", "DFT refines only the potential's lowest saddle for a stage, unless that fails. "], "caution": "Some of these results are doubtful; see the notes after them.", "molecules": {"PtH3F3": {"spin": "triplet", "reacting_bonds": ["Pt–F 1.92 Å, order 0.74"], "charges_e": ["Pt +0.66"], "dipole_D": 3.68, "symmetry_number": 1}, "BH3": {"spin": "singlet", "reacting_bonds": ["B–H 1.20 Å, order 0.98"], "charges_e": ["B +0.18"], "dipole_D": 0.0, "symmetry_number": 6}, "PtH4F2": {"spin": "triplet", "reacting_bonds": ["Pt–H 1.61 Å, order 0.74"], "charges_e": ["Pt +0.53"], "dipole_D": 3.36, "symmetry_number": 2}, "BH2F": {"spin": "singlet", "reacting_bonds": ["B–F 1.32 Å, order 1.21"], "charges_e": ["B +0.26"], "dipole_D": 0.79, "symmetry_number": 2}}, "reaction_enthalpy_at_298_K_kJ_mol": {"ωB97M-V": -251.0, "PBE0-D3(BJ)": -247.7, "r²SCAN-D4": -229.6, "CCSD(T)": -262.3, "range": "32.7 kJ/mol, 13% of their mean size", "signs": "agree"}, "of_which_zero_point_kJ_mol": -3.3, "reaction_entropy_at_298_K_J_mol_K": 18.3, "ωB97M-V_reaction_free_energy_at_1_bar_kJ_mol": {"100 °C": -257.8, "200 °C": -259.5, "300 °C": -261.2, "400 °C": -262.9}, "paths": [{"whole_spin": "triplet", "tries": 240, "path": "None was found, which doesn't show that the reaction is slow.", "lowest_complexes_found": [{"what": "the reactants' complex", "enthalpy_over_the_free_reactants_at_298_K_kJ_mol": {"ωB97M-V": -251.9, "PBE0-D3(BJ)": -247.8, "r²SCAN-D4": -229.8, "range": "22.1 kJ/mol, 9% of their mean size", "signs": "agree"}, "entropy_at_298_K_J_mol_K": -134.4, "parting": ["Pt–F 2.35 Å, order 0.09", "B–H 1.28 Å, order 0.67"], "forming": ["Pt–H 3.24 Å, order 0.00", "B–F 1.38 Å, order 0.91"], "charge_on_the_first_reactants_atoms_e": -0.18, "spin_on_them": 1.1}]}], "doubts": ["An open 5d shell has strong spin–orbit coupling, which is left out, and can move these energies by tens of kJ/mol.", "Some of these results are doubtful; see the notes after them."], "notes_on_the_results": {"caution": ["No singlet minimum was found for PtH4F2. In ωB97X-D3(BJ) every such start rearranged, the best to a form at least 384 kJ/mol lower, in which a new F–H bond has formed and a ligand has left the Pt. So the values below are for a high-lying triplet, and not for what the pair would really form."], "doubts": ["PtH3F3 didn't converge in PW6B95-D3(BJ).", "In ωB97X-D3(BJ) PtH3F3 has a singlet form at least 240 kJ/mol lower, in which a new H–H bond has formed, so it may not last.", "In ωB97X-D3(BJ) PtH4F2 has a singlet form at least 384 kJ/mol lower, in which a new F–H bond has formed and a ligand has left the Pt, so it may not last."]}, "run_times": ["search over shapes, conformers and spins, with the learned potential OrbMol-v2, 4 runs (4 to 7 atoms): 12 to 44 s each on 4 vCPUs (AMD EPYC, Intel Xeon).", "ωB97X-D3(BJ) relaxations and vibrations, and single points in four functionals, in PySCF, 2 runs (7 atoms): 926 to 2,108 s each on 16 vCPUs (AMD EPYC, Intel Xeon).", "ωB97X-D3(BJ) relaxations and vibrations, and single points in four functionals, in PySCF, 2 runs (4 atoms): 14 to 30 s each on 4 vCPUs (AMD EPYC).", "search for a reaction's path, with the learned potential OrbMol-v2, 2 runs (11 atoms): 293 to 325 s each on 16 vCPUs (AMD EPYC, Intel Xeon).", "ωB97X-D3(BJ) relaxation of a complex, its vibrations, and single points in four functionals, in PySCF (11 atoms): 789 s on 8 vCPUs (Intel Xeon).", "CCSD(T) in a triple-zeta basis, and MP2 in that and a quadruple-zeta one, in PySCF, 2 runs (7 atoms): 886 to 1,316 s each on 8 vCPUs (AMD EPYC).", "CCSD(T) in a triple-zeta basis, and MP2 in that and a quadruple-zeta one, in PySCF, 2 runs (4 atoms): 5 to 11 s each on 4 vCPUs (AMD EPYC)."]}